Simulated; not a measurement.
{"series": "Ideal strengths of L1₂ Ni3Si", "what_changes": "the load", "about": "These values are gathered from the members' own records, and the series may have further members that aren't given here. A pair of members is compared in the methods that have both. The methods disagree on it if two put it in opposite orders, each by more than any stated margin, and it's otherwise too close to tell if one is within that margin. Signs are counted likewise. A percentage is null where the mean size is within the margin. Agreement between methods doesn't show that they're right.", "quantities": [{"quantity": "the peak stress, in GPa", "methods_and_checks": [{"for": ["tension along [1 0 0]", "tension along [1 1 0]", "tension along [1 1 1]"], "about": "The ideal strength is the first peak of the true stress against the engineering strain, along a path that keeps the cell's periodicity and the symmetry that the load leaves. It is an upper bound for a crystal with no defects, and real ones usually fail far below it. Each functional followed its own path in VASP 6.6.1 (a patched build). On the cases calculated so far, the main method missed its check against published measurements, most of them taken from abstracts or at second hand: the limit in tension should be at least the strength of the best whiskers, nanowires and sheets, and was 2.4 times that at the median of 31 axes. But it was over 10% below in 5, mostly fcc metals along [1 1 0], whose measurements are themselves doubtful. Over all, the order was right in 84% of the pairs whose measurements differ by over 30%."}, {"for": ["shear on (1 1 1) along [-1 -1 2]", "shear on (1 1 1) along [1 -1 0]", "shear on (1 1 1) along [1 1 -2]"], "about": "The ideal strength is the first peak of the true stress against the engineering strain, along a path that keeps the cell's periodicity and the symmetry that the load leaves. It is an upper bound for a crystal with no defects, and real ones usually fail far below it. Each functional followed its own path in VASP 6.6.1 (a patched build). On the cases calculated so far, the main method missed its check against published measurements, most of them taken from abstracts or at second hand: a crystal's lowest limit in shear differed from the stress at an indenter's first pop-in by 38% (1.9 GPa) at the median of 22 crystals, and was the higher in 12, and the order was right in 83% of the pairs whose measurements differ by over 30%."}], "members": [{"member": "tension along [1 0 0]", "note": "In r²SCAN the path becomes unstable at about 4.8% strain and 11.6 GPa, which is 27% of its highest stress, by a soft phonon at q = (0.5, 0.5, 0.5). Beyond that the crystal would leave this path. It may fail there, or turn into a less symmetric form that carries more, which wasn't followed. At the highest stress, r²SCAN has a state with moments of up to 0.68 μB that is 5.5 meV an atom lower. On the same structure its stress is about 39.2 GPa, against 43.6 without spin.", "r2SCAN": 43.6, "PBEsol": 43.2, "RPBE": 35.7}, {"member": "tension along [1 1 0]", "note": "In r²SCAN the path becomes unstable at about 3.7% strain and 9.35 GPa, which is 60% of its highest stress, by a soft phonon at q = (0.5, 0.5, 0.5). Beyond that the crystal would leave this path. It may fail there, or turn into a less symmetric form that carries more, which wasn't followed.", "r2SCAN": 15.5, "PBEsol": 15.4, "RPBE": 12.8}, {"member": "tension along [1 1 1]", "note": "In r²SCAN the path becomes unstable at about 7.8% strain and 22.3 GPa, which is 65% of its highest stress, by a soft phonon at q = (0.5, 0.5, 0.5). Beyond that the crystal would leave this path. It may fail there, or turn into a less symmetric form that carries more, which wasn't followed.", "r2SCAN": 34.4, "PBEsol": 35.6, "RPBE": 28.5}, {"member": "shear on (1 1 1) along [-1 -1 2]", "note": "In r²SCAN the path becomes unstable at about 7.5% strain and 8.46 GPa, which is 40% of its highest stress, by a soft phonon at q = (0.5, 0.5, 0.5). Beyond that the crystal would leave this path. It may fail there, or turn into a less symmetric form that carries more, which wasn't followed.", "r2SCAN": 20.9, "PBEsol": 20.3, "RPBE": 17.0}, {"member": "shear on (1 1 1) along [1 -1 0]", "note": "In r²SCAN the path becomes unstable at about 6.0% strain and 5.77 GPa, which is 56% of its highest stress, by a soft phonon at q = (0.5, 0.5, 0.5). Beyond that the crystal would leave this path. It may fail there, or turn into a less symmetric form that carries more, which wasn't followed.", "r2SCAN": 10.3, "PBEsol": 10.2, "RPBE": 8.56}, {"member": "shear on (1 1 1) along [1 1 -2]", "note": "In r²SCAN the path becomes unstable at about 5.7% strain and 4.98 GPa, which is 56% of its highest stress, by a soft phonon at q = (0.5, 0.5, 0.5). Beyond that the crystal would leave this path. It may fail there, or turn into a less symmetric form that carries more, which wasn't followed.", "r2SCAN": 8.85, "PBEsol": 8.72, "RPBE": 7.33}], "agreement": {"margin": 0.2, "all methods": {"on_each_member's_sign": {"agree": 6, "disagree": 0}, "on_each_pair's_order": {"agree": 15, "disagree": 0}}, "PBEsol against r2SCAN": {"on_each_member's_sign": {"agree": 6, "disagree": 0}, "on_each_pair's_order": {"agree": 15, "disagree": 0}, "mean_difference": -0.0217, "mean_absolute_difference_as_percent_of_the_mean_size": 1.9, "mean_absolute_difference_in_changes_between_members_as_percent_of_their_mean_size": 3.9}, "RPBE against r2SCAN": {"on_each_member's_sign": {"agree": 6, "disagree": 0}, "on_each_pair's_order": {"agree": 15, "disagree": 0}, "mean_difference": -3.94, "mean_absolute_difference_as_percent_of_the_mean_size": 17.7, "mean_absolute_difference_in_changes_between_members_as_percent_of_their_mean_size": 18.1}}}, {"quantity": "the strain at the peak, in per cent", "methods_and_checks": [{"for": ["tension along [1 0 0]", "tension along [1 1 0]", "tension along [1 1 1]"], "about": "The ideal strength is the first peak of the true stress against the engineering strain, along a path that keeps the cell's periodicity and the symmetry that the load leaves. It is an upper bound for a crystal with no defects, and real ones usually fail far below it. Each functional followed its own path in VASP 6.6.1 (a patched build). On the cases calculated so far, the main method missed its check against published measurements, most of them taken from abstracts or at second hand: the limit in tension should be at least the strength of the best whiskers, nanowires and sheets, and was 2.4 times that at the median of 31 axes. But it was over 10% below in 5, mostly fcc metals along [1 1 0], whose measurements are themselves doubtful. Over all, the order was right in 84% of the pairs whose measurements differ by over 30%."}, {"for": ["shear on (1 1 1) along [-1 -1 2]", "shear on (1 1 1) along [1 -1 0]", "shear on (1 1 1) along [1 1 -2]"], "about": "The ideal strength is the first peak of the true stress against the engineering strain, along a path that keeps the cell's periodicity and the symmetry that the load leaves. It is an upper bound for a crystal with no defects, and real ones usually fail far below it. Each functional followed its own path in VASP 6.6.1 (a patched build). On the cases calculated so far, the main method missed its check against published measurements, most of them taken from abstracts or at second hand: a crystal's lowest limit in shear differed from the stress at an indenter's first pop-in by 38% (1.9 GPa) at the median of 22 crystals, and was the higher in 12, and the order was right in 83% of the pairs whose measurements differ by over 30%."}], "members": [{"member": "tension along [1 0 0]", "note": "In r²SCAN the path becomes unstable at about 4.8% strain and 11.6 GPa, which is 27% of its highest stress, by a soft phonon at q = (0.5, 0.5, 0.5). Beyond that the crystal would leave this path. It may fail there, or turn into a less symmetric form that carries more, which wasn't followed. At the highest stress, r²SCAN has a state with moments of up to 0.68 μB that is 5.5 meV an atom lower. On the same structure its stress is about 39.2 GPa, against 43.6 without spin.", "r2SCAN": 30.0, "PBEsol": 30.0, "RPBE": 30.0}, {"member": "tension along [1 1 0]", "note": "In r²SCAN the path becomes unstable at about 3.7% strain and 9.35 GPa, which is 60% of its highest stress, by a soft phonon at q = (0.5, 0.5, 0.5). Beyond that the crystal would leave this path. It may fail there, or turn into a less symmetric form that carries more, which wasn't followed.", "r2SCAN": 9.3, "PBEsol": 10.0, "RPBE": 10.0}, {"member": "tension along [1 1 1]", "note": "In r²SCAN the path becomes unstable at about 7.8% strain and 22.3 GPa, which is 65% of its highest stress, by a soft phonon at q = (0.5, 0.5, 0.5). Beyond that the crystal would leave this path. It may fail there, or turn into a less symmetric form that carries more, which wasn't followed.", "r2SCAN": 20.0, "PBEsol": 22.5, "RPBE": 22.5}, {"member": "shear on (1 1 1) along [-1 -1 2]", "note": "In r²SCAN the path becomes unstable at about 7.5% strain and 8.46 GPa, which is 40% of its highest stress, by a soft phonon at q = (0.5, 0.5, 0.5). Beyond that the crystal would leave this path. It may fail there, or turn into a less symmetric form that carries more, which wasn't followed.", "r2SCAN": 23.2, "PBEsol": 24.5, "RPBE": 23.0}, {"member": "shear on (1 1 1) along [1 -1 0]", "note": "In r²SCAN the path becomes unstable at about 6.0% strain and 5.77 GPa, which is 56% of its highest stress, by a soft phonon at q = (0.5, 0.5, 0.5). Beyond that the crystal would leave this path. It may fail there, or turn into a less symmetric form that carries more, which wasn't followed.", "r2SCAN": 15.2, "PBEsol": 15.4, "RPBE": 15.2}, {"member": "shear on (1 1 1) along [1 1 -2]", "note": "In r²SCAN the path becomes unstable at about 5.7% strain and 4.98 GPa, which is 56% of its highest stress, by a soft phonon at q = (0.5, 0.5, 0.5). Beyond that the crystal would leave this path. It may fail there, or turn into a less symmetric form that carries more, which wasn't followed.", "r2SCAN": 15.8, "PBEsol": 15.8, "RPBE": 15.9}], "agreement": {"margin": 2.0, "all methods": {"on_each_member's_sign": {"agree": 6, "disagree": 0}, "on_each_pair's_order": {"agree": 13, "disagree": 0, "too_close_to_tell": 2}}, "PBEsol against r2SCAN": {"on_each_member's_sign": {"agree": 6, "disagree": 0}, "on_each_pair's_order": {"agree": 13, "disagree": 0, "too_close_to_tell": 2}, "mean_difference": 0.783, "mean_absolute_difference_as_percent_of_the_mean_size": 4.1, "mean_absolute_difference_in_changes_between_members_as_percent_of_their_mean_size": 12.8}, "RPBE against r2SCAN": {"on_each_member's_sign": {"agree": 6, "disagree": 0}, "on_each_pair's_order": {"agree": 13, "disagree": 0, "too_close_to_tell": 2}, "mean_difference": 0.517, "mean_absolute_difference_as_percent_of_the_mean_size": 3.1, "mean_absolute_difference_in_changes_between_members_as_percent_of_their_mean_size": 11.9}}}]}